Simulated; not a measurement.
{"material": "Pnma GeS(001) on P2₁/m ZrS₃(001)", "family": "junctions of semiconductors and insulators", "design": {"substrate": "ZrS3", "film": "GeS", "fit": 1}, "method": "One abrupt interface between two stoichiometric slabs in vacuum, at 0 K, with the film strained to the substrate. Indices are on the axes of each space group's standard setting. Each crystal was relaxed beforehand in r²SCAN+rVV10 in VASP. The learned potential PET-MAD ranked its faces and endings, and with D3 chose the arrangement, and but for magnetic metals and some other magnets set the film's thinning and inner displacements and each slab's far face, which DFT holds as they are. r²SCAN+rVV10 in our DFT code (PAW, 480 eV, dipole correction) relaxed up to 6 Å on each side of the interface, and the same atoms of each slab alone, for up to three pairs of endings. The values are those of the pair with the highest work of separation less the cost of its two cuts, which is the potential's less what the bare slabs gain in DFT. Band edges are those of the unstrained bulk crystals in HSE06, plus any spin–orbit shift from r²SCAN in VASP, lined up by the atoms' potentials in each slab's middle, and followed to the interface along any field there.", "check_against_measurements": {"summary": "The valence offsets were compared with published measurements on 103 pairs, whatever face was measured, and the conduction offsets on 40, many of them derived from measured gaps. They were 0.91 and 0.93 eV off (root mean square). Half of the valence offsets were within 0.38 eV, but 19 missed by over 1 eV, and the worst by 3.9 eV. Sorted afterwards, those with a face that is said to be made neutral by a partly filled plane, or with a warning of a field, did no better than predicting no change, and those with a gap of over 6 eV were about 1.2 eV off. The work and the dipole are unchecked. About a fifth of the library was added after this comparison: most of its magnets, ordered alloys and semimetals, every crystal of over 24 atoms, and those with Pr, Nd or a noble gas.", "properties": {"valence offset": {"bar": "missed, with a mean error in a change of 0.92 eV, against a bar of 0.35 and 1.76 for predicting no change", "least_change_taken_as_resolved": "0.95 eV"}, "conduction offset": {"bar": "missed, with a mean error in a change of 0.70 eV, against a bar of 0.35 and 1.42 for predicting no change", "least_change_taken_as_resolved": "0.95 eV"}}}, "warnings": ["Nothing tests how far the two crystals would react in time, or whether this interface could be grown. Other faces, endings or oxygen contents can give very different values."], "caution": "Some of these results are doubtful; see the notes after them.", "substrate": {"formula": "ZrS3", "space_group": "P2_1/m", "lattice_lengths_A": [5.143, 3.637, 9.022], "face": "(001)", "cells_in_the_ending": 1, "outer_planes_before_relaxing": "S₂, Zr at 1.6 Å, S at 2.5 Å", "on_the_relaxed_bare_face": "each element's outermost atom lies at a depth of 0.0 Å for S and 1.6 Å for Zr", "hse06_gap_eV": 1.97, "r2scan_rvv10_gap_without_spin_orbit_coupling_eV": 1.43, "spin_orbit_coupling_included": true, "bare_ionisation_energy_eV": 6.61, "bare_electron_affinity_eV": 4.64}, "film": {"formula": "GeS", "space_group": "Pnma", "lattice_lengths_A": [10.519, 3.602, 4.409], "face": "(001)", "cells_in_the_ending": 1, "outer_planes_before_relaxing": "Ge, S₂ at 1.6 Å, Ge at 2.2 Å", "on_the_relaxed_bare_face": "each element's outermost atom lies at a depth of 0.0 Å for Ge and 1.2 Å for S", "note": "The lattice lengths are the unstrained crystal's, and the bare levels the strained film's.", "hse06_gap_eV": 1.69, "r2scan_rvv10_gap_without_spin_orbit_coupling_eV": 1.3, "spin_orbit_coupling_included": true, "bare_ionisation_energy_eV": 5.1, "bare_electron_affinity_eV": 3.42}, "fit": "1 cell of GeS(001) on 2 of ZrS₃(001), with [010] along [010], in 37.4 Å² and 88 atoms; the film is strained by +1.0% and −2.2% in the plane and +0.0% along its normal", "values": {"valence_offset_eV": 1.64, "conduction_offset_eV": 1.36, "work_of_separation_J_per_m2": 0.24, "shortest_distance_across_A": 3.38, "interface_dipole_eV": 0.14, "alignment": "staggered (type II), with the lower conduction edge in ZrS₃ and the higher valence edge in GeS"}, "standard_errors": {"valence_offset_eV": 0.2, "conduction_offset_eV": 0.2, "interface_dipole_eV": 0.2}, "definitions": {"valence_offset_eV": "The film's valence edge less the substrate's.", "conduction_offset_eV": "The film's conduction edge less the substrate's.", "work_of_separation_J_per_m2": "The energy to part the interface into two relaxed slabs, with the film still strained.", "shortest_distance_across_A": "The shortest distance between an atom of the substrate and one of the film.", "interface_dipole_eV": "How far joining raises the film's levels against the substrate's, from where a common vacuum level puts them.", "standard_errors": "Rough allowances for tied endings, a field in a slab, charge in r²SCAN's bands or a semimetal's gap on the k-mesh. They aren't statistical, and leave out the method's own error."}, "search": ["the learned potential PET-MAD, with D3's dispersion, relaxed 32 placings, and has a work of separation of 0.28 J/m² for this one", "ZrS₃ ends, before relaxing and in one cell of its face, in S₂, Zr at 1.6 Å, S at 2.5 Å", "GeS ends, before relaxing and in one cell of its face, in Ge, S₂ at 1.6 Å, Ge at 2.2 Å"], "other_endings": [], "bonding": "shortest distance across 3.38 Å (Ge–S, the film's atom first); contacts within 1.17 times their covalent radii and 0.7 Å of both atoms' shortest: none", "structure": {"cell_A": [[3.637, 0.0, 0.0], [0.0, 10.286, 0.0], [0.0, 0.0, 64.0]], "symbols": "S S Zr S S Zr S S S S Zr S S Zr S S S S Zr S S Zr S S S S Zr S S Zr S S S S Zr S S Zr S S S S Zr S S Zr S S Ge S S Ge Ge S S Ge Ge S S Ge Ge S S Ge Ge S S Ge Ge S S Ge Ge S S Ge Ge S S Ge Ge S S Ge Ge S S Ge", "substrate_atoms": 48, "positions_from_the_learned_potential_A": [[0.91, 5.06, 7.68], [0.9, 1.98, 7.68], [2.73, 0.95, 9.25], [2.73, 3.52, 10.16], [0.91, 0.94, 11.12], [0.91, 3.52, 12.03], [2.73, 2.47, 13.59], [2.73, 4.54, 13.61], [0.91, 1.09, 16.63], [0.91, 3.15, 16.65], [2.73, 2.11, 18.21], [2.73, 4.68, 19.1], [0.91, 2.11, 20.08], [0.91, 4.68, 20.97], [2.73, 3.64, 22.53], [2.73, 0.56, 22.55], [0.91, 2.25, 25.57], [0.91, 4.31, 25.59], [2.73, 3.27, 27.15], [2.73, 0.7, 28.07], [0.91, 3.27, 29.02], [0.91, 0.71, 29.92], [2.73, 4.82, 31.53], [2.73, 1.74, 31.5], [0.91, 10.2, 7.68], [0.9, 7.12, 7.68], [2.73, 6.09, 9.25], [2.73, 8.66, 10.16], [0.91, 6.08, 11.12], [0.91, 8.66, 12.03], [2.73, 7.62, 13.59], [2.73, 9.68, 13.61], [0.91, 6.23, 16.63], [0.91, 8.29, 16.65], [2.73, 7.25, 18.21], [2.73, 9.82, 19.1], [0.91, 7.25, 20.08], [0.91, 9.82, 20.97], [2.73, 8.78, 22.53], [2.73, 5.7, 22.55], [0.91, 7.39, 25.57], [0.91, 9.46, 25.59], [2.73, 8.42, 27.15], [2.73, 5.84, 28.06], [0.91, 8.42, 29.02], [0.91, 5.84, 29.91], [2.73, 9.97, 31.51], [2.73, 6.89, 31.45], [0.89, 3.47, 56.32], [2.71, 2.47, 55.07], [0.89, 5.52, 55.02], [2.71, 0.05, 54.53], [2.71, 5.16, 53.44], [0.89, 0.37, 52.97], [2.71, 7.51, 52.82], [0.89, 2.73, 52.24], [0.89, 7.82, 51.24], [2.7, 2.37, 50.67], [0.89, 5.48, 50.53], [2.71, 0.03, 49.99], [2.71, 5.17, 48.95], [0.89, 0.33, 48.4], [2.71, 7.52, 48.32], [0.89, 2.69, 47.78], [0.89, 7.84, 46.74], [2.7, 2.38, 46.2], [0.89, 5.48, 46.12], [2.71, 0.03, 45.57], [2.71, 5.17, 44.54], [0.89, 0.33, 43.99], [2.71, 7.52, 43.91], [0.89, 2.69, 43.37], [0.89, 7.84, 42.32], [2.7, 2.38, 41.79], [0.89, 5.48, 41.71], [2.71, 0.03, 41.16], [2.71, 5.17, 40.13], [0.89, 0.34, 39.59], [2.71, 7.5, 39.46], [0.89, 2.68, 38.86], [0.89, 7.84, 37.87], [2.71, 2.36, 37.29], [0.89, 5.48, 37.18], [2.71, 0.0, 36.67], [2.71, 5.21, 35.58], [0.89, 0.36, 35.1], [2.72, 7.61, 35.2], [0.9, 8.54, 33.87]], "relaxed_positions_A": [[0.91, 5.06, 7.68], [0.9, 1.98, 7.68], [2.73, 0.95, 9.25], [2.73, 3.52, 10.16], [0.91, 0.94, 11.12], [0.91, 3.52, 12.03], [2.73, 2.47, 13.59], [2.73, 4.54, 13.61], [0.91, 1.09, 16.63], [0.91, 3.15, 16.65], [2.73, 2.11, 18.21], [2.73, 4.68, 19.1], [0.91, 2.11, 20.08], [0.91, 4.68, 20.97], [2.73, 3.64, 22.53], [2.73, 0.56, 22.55], [0.91, 2.25, 25.57], [0.91, 4.31, 25.59], [2.73, 3.27, 27.15], [2.73, 0.7, 28.06], [0.91, 3.27, 29.02], [0.91, 0.72, 29.93], [2.73, 4.82, 31.51], [2.73, 1.76, 31.5], [0.91, 10.2, 7.68], [0.9, 7.12, 7.68], [2.73, 6.09, 9.25], [2.73, 8.66, 10.16], [0.91, 6.08, 11.12], [0.91, 8.66, 12.03], [2.73, 7.62, 13.59], [2.73, 9.68, 13.61], [0.91, 6.23, 16.63], [0.91, 8.29, 16.65], [2.73, 7.25, 18.21], [2.73, 9.82, 19.1], [0.91, 7.25, 20.08], [0.91, 9.82, 20.97], [2.73, 8.78, 22.53], [2.73, 5.7, 22.55], [0.91, 7.39, 25.57], [0.91, 9.46, 25.59], [2.73, 8.42, 27.15], [2.73, 5.84, 28.05], [0.91, 8.42, 29.02], [0.91, 5.84, 29.91], [2.73, 9.98, 31.5], [2.73, 6.89, 31.45], [0.9, 3.46, 56.24], [2.72, 2.46, 54.99], [0.89, 5.5, 54.94], [2.71, 0.04, 54.45], [2.71, 5.15, 53.36], [0.89, 0.35, 52.88], [2.71, 7.5, 52.73], [0.89, 2.71, 52.16], [0.89, 7.81, 51.16], [2.71, 2.35, 50.59], [0.89, 5.47, 50.45], [2.71, 0.02, 49.9], [2.71, 5.16, 48.87], [0.9, 0.32, 48.32], [2.71, 7.51, 48.23], [0.89, 2.68, 47.7], [0.89, 7.82, 46.65], [2.71, 2.37, 46.12], [0.89, 5.47, 46.04], [2.71, 0.02, 45.49], [2.71, 5.16, 44.46], [0.9, 0.32, 43.91], [2.71, 7.51, 43.82], [0.89, 2.68, 43.29], [0.89, 7.82, 42.24], [2.71, 2.37, 41.71], [0.89, 5.47, 41.63], [2.71, 0.02, 41.08], [2.71, 5.16, 40.05], [0.89, 0.33, 39.5], [2.71, 7.51, 39.42], [0.89, 2.68, 38.83], [0.89, 7.86, 37.84], [2.71, 2.37, 37.24], [0.89, 5.44, 37.22], [2.71, 0.02, 36.66], [2.71, 5.16, 35.64], [0.89, 0.36, 35.05], [2.71, 7.61, 35.29], [0.9, 8.5, 33.95]], "largest_force_eV_per_A": 0.012}, "notes_on_the_results": {"warnings": ["In r²SCAN's narrower gaps the two crystals' bands overlap, so charge that passes between them may make the offsets too small."]}, "run_times": ["structure search with the learned potential PET-MAD and D3 (88 atoms): 186 s on 16 vCPUs (AMD EPYC).", "r²SCAN+rVV10 potentials and edges of a bulk crystal in our DFT code, 2 runs (8 atoms): 6 to 8 s each on 16 vCPUs (AMD EPYC, Intel Xeon).", "HSE06 band edges of a bulk crystal in our DFT code, 2 runs (8 atoms): 6 to 9 s each on 16 vCPUs (AMD EPYC).", "r²SCAN+rVV10 relaxation of a slab in our DFT code, 3 runs (40 to 88 atoms): 38 to 281 s each on 16 vCPUs (Intel Xeon).", "r²SCAN+rVV10 single point of a slab in our DFT code, 3 runs (40 to 88 atoms): 26 to 77 s each on 16 vCPUs (Intel Xeon)."]}